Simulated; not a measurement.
{"formula": "TaNi2Sb2", "space_group": "Pnma", "property": "orbital make-up of the electronic states", "method": {"name": "r²SCAN+rVV10, with Löwdin's projections of the states", "program": "our DFT code", "known_error": "In our tests on 61 crystals, our DFT code and VASP agreed within 0.05 eV on a centre and 1 point on a share nine times in ten, but another choice of orbitals often changes a share by 10 to 60% of itself, and typically moves a centre by 0.1 eV, or by 0.3 for an early metal's d and 0.7 for a metal's p."}, "notes": ["Our DFT code projects the states on free atoms' orbitals, made orthogonal by Löwdin's method, and our own script averages over energy, so counts and shares are approximate.", "A shell's centre is the mean energy of the middle 80% of its filled states, over all its element's atoms, and its marks are the means around their 10% and 90% points. Its count includes its share of the bonds, so a formally empty shell has one too.", "Energies are from the Fermi level, and states are counted down to −12 eV, or −17 for Ta 5d, Sb 5s and Sb 5p. A shell may have gaps between its marks, so its centre is a mean and needn't be a level. Weight in a distant band can pull a mark far out, and the centre too.", "Densities of states are of both spins, and are converged to about 5%, except beside narrow peaks and in dips. Those at the Fermi level are averaged over about 0.1 eV, so beside a steep edge they take in its tail.", "The rest of the states lies in shells that aren't named, such as most elements' outer s, or in no orbital, as between the atoms. Most metals' empty p shells aren't projected on, so their neighbours' counts and shares take in part of that weight.", "These states are calculated without spin–orbit coupling, which would split Sb 5p and Ta 5d."], "structure": {"cell": {"a": 6.444, "b": 3.252, "c": 18.212}, "sites": [["Ta", "4c", 0.1076, 0.25, 0.2277], ["Ni", "4c", 0.0905, 0.25, 0.6864], ["Ni", "4c", 0.1954, 0.25, 0.8154], ["Sb", "4c", 0.1036, 0.25, 0.4002], ["Sb", "4c", 0.3908, 0.25, 0.5899]], "relaxed_in": "r²SCAN+rVV10", "starting_structure": "a guess, made by putting other elements into another crystal's structure, and relaxing or resizing it with learned potentials"}, "values": {"filled_shells": {"Ta 5d": {"electrons_per_atom": 4.0, "centre_eV": -3.08, "lower_mark_eV": -5.8, "upper_mark_eV": -0.7}, "Ni 3d": {"electrons_per_atom": 8.8, "centre_eV": -2.55, "lower_mark_eV": -4.1, "upper_mark_eV": -1.2}, "Sb 5s": {"electrons_per_atom": 1.8, "centre_eV": -8.92, "lower_mark_eV": -11.4, "upper_mark_eV": -2.9}, "Sb 5p": {"electrons_per_atom": 3.3, "centre_eV": -3.09, "lower_mark_eV": -6.7, "upper_mark_eV": -0.7}}, "states_at_the_fermi_level_per_eV_per_atom": 0.5, "mean_states_per_eV_per_atom_in_ranges_from_the_fermi_level": {"−1.5 to 0 eV": 0.76, "−0.3 to 0 eV": 0.52, "0 to 0.3 eV": 0.56, "0 to 1.5 eV": 0.49}, "shares_at_the_fermi_level_percent": {"Ni 3d": 33, "Sb 5p": 32, "Ta 5d": 26, "Sb 5s": 2, "the rest": 7}, "states_at_the_fermi_level_per_eV_per_atom_of_its_element": {"Ta 5d": 0.64, "Ni 3d": 0.42, "Sb 5s": 0.028, "Sb 5p": 0.41}}, "ground_state": {"method": "r²SCAN+rVV10", "program": "our DFT code", "energy_above_hull_meV_per_atom": 92, "magnetic_order": "none"}, "notes_on_the_results": {"notes": ["Within 1.5 eV of the Fermi level the density of states, per eV and atom and averaged over about 0.1 eV, is highest (1.19) at the lower end of that range. Within 1.5 eV of the Fermi level it is lowest (0.24) at +1.05 eV."]}, "run_times": {"this_property": ["Our DFT code, r²SCAN+rVV10 single point with density of states (20 atoms, 198 k-points, 800-point k-mesh for the density of states): 2.2 min on 16 vCPUs (Intel Xeon)."]}}